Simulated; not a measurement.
{"material": "F-43m BeS(100) on P4₂/nmc Zn₃P₂(001)", "family": "junctions of semiconductors and insulators", "design": {"substrate": "Zn3P2", "film": "BeS", "fit": 1}, "method": "One abrupt interface between two stoichiometric slabs in vacuum, at 0 K, with the film strained to the substrate. Indices are on the axes of each space group's standard setting. Each crystal was relaxed beforehand in r²SCAN+rVV10 in VASP. The learned potential PET-MAD ranked its faces and endings, and with D3 chose the arrangement, and but for magnetic metals and some other magnets set the film's thinning and inner displacements and each slab's far face, which DFT holds as they are. r²SCAN+rVV10 in our DFT code (PAW, 480 eV, dipole correction) relaxed up to 6 Å on each side of the interface, and the same atoms of each slab alone, for up to three pairs of endings. The values are those of the pair with the highest work of separation less the cost of its two cuts, which is the potential's less what the bare slabs gain in DFT. Band edges are those of the unstrained bulk crystals in HSE06, plus any spin–orbit shift from r²SCAN in VASP, lined up by the atoms' potentials in each slab's middle, and followed to the interface along any field there.", "check_against_measurements": {"summary": "The valence offsets were compared with published measurements on 103 pairs, whatever face was measured, and the conduction offsets on 40, many of them derived from measured gaps. They were 0.91 and 0.93 eV off (root mean square). Half of the valence offsets were within 0.38 eV, but 19 missed by over 1 eV, and the worst by 3.9 eV. Sorted afterwards, those with a face that is said to be made neutral by a partly filled plane, or with a warning of a field, did no better than predicting no change, and those with a gap of over 6 eV were about 1.2 eV off. The work and the dipole are unchecked. About a fifth of the library was added after this comparison: most of its magnets, ordered alloys and semimetals, every crystal of over 24 atoms, and those with Pr, Nd or a noble gas.", "properties": {"valence offset": {"bar": "missed, with a mean error in a change of 0.92 eV, against a bar of 0.35 and 1.76 for predicting no change", "least_change_taken_as_resolved": "0.95 eV"}, "conduction offset": {"bar": "missed, with a mean error in a change of 0.70 eV, against a bar of 0.35 and 1.42 for predicting no change", "least_change_taken_as_resolved": "0.95 eV"}}}, "known_limit": "Our DFT code often warns that a k-mesh, which is shifted off Γ, lacks the crystal's symmetry. For 107 bulk crystals with that warning, the HSE06 gaps were within 0.1 eV of VASP's. Its effect on the slabs is untested.", "warnings": ["Only those faces of Zn₃P₂ that have small cells were tried, so it may have one of lower energy.", "Nothing tests how far the two crystals would react in time, or whether this interface could be grown. Other faces, endings or oxygen contents can give very different values."], "caution": "Some of these results are doubtful; see the notes after them.", "substrate": {"formula": "Zn3P2", "space_group": "P4_2/nmc", "lattice_lengths_A": [7.996, 7.996, 11.306], "face": "(001)", "cells_in_the_ending": 1, "outer_planes_before_relaxing": "P₂, Zn₂ at 1.2 Å, Zn₄ at 1.6 Å, P₄ at 2.9 Å (the cut goes through a plane of P₄, and leaves it partly filled, with P₂)", "on_the_relaxed_bare_face": "each element's outermost atom lies at a depth of 0.0 Å for P and 0.2 Å for Zn", "hse06_gap_eV": 1.17, "r2scan_rvv10_gap_without_spin_orbit_coupling_eV": 0.67, "spin_orbit_coupling_included": true, "bare_ionisation_energy_eV": 4.65, "bare_electron_affinity_eV": 3.48}, "film": {"formula": "BeS", "space_group": "F-43m", "lattice_lengths_A": [4.865, 4.865, 4.865], "face": "(100)", "cells_in_the_ending": 2, "outer_planes_before_relaxing": "S, Be₂ at 1.2 Å, S₂ at 2.4 Å", "on_the_relaxed_bare_face": "each element's outermost atom lies at a depth of 0.0 Å for S and 1.4 Å for Be", "note": "The lattice lengths are the unstrained crystal's, and the bare levels the strained film's.", "hse06_gap_eV": 4.08, "r2scan_rvv10_gap_without_spin_orbit_coupling_eV": 3.53, "spin_orbit_coupling_included": false, "bare_ionisation_energy_eV": 8.68, "bare_electron_affinity_eV": 4.6}, "fit": "10 cells of BeS(100) on 2 of Zn₃P₂(001), with [02-1] along [110], in 127.9 Å² and 320 atoms; the film is strained by +4.0% and +4.0% in the plane and −3.4% along its normal", "values": {"valence_offset_eV": -2.4, "conduction_offset_eV": 0.51, "work_of_separation_J_per_m2": 1.02, "shortest_distance_across_A": 2.04, "interface_dipole_eV": 1.63, "alignment": "straddling (type I), with the lower conduction edge in Zn₃P₂ and the higher valence edge in Zn₃P₂"}, "standard_errors": {"work_of_separation_J_per_m2": 0.2, "valence_offset_eV": 0.44, "conduction_offset_eV": 0.44, "interface_dipole_eV": 0.58, "shortest_distance_across_A": 0.06}, "definitions": {"valence_offset_eV": "The film's valence edge less the substrate's.", "conduction_offset_eV": "The film's conduction edge less the substrate's.", "work_of_separation_J_per_m2": "The energy to part the interface into two relaxed slabs, with the film still strained.", "shortest_distance_across_A": "The shortest distance between an atom of the substrate and one of the film.", "interface_dipole_eV": "How far joining raises the film's levels against the substrate's, from where a common vacuum level puts them.", "standard_errors": "Rough allowances for tied endings, a field in a slab, charge in r²SCAN's bands or a semimetal's gap on the k-mesh. They aren't statistical, and leave out the method's own error."}, "search": ["the learned potential PET-MAD, with D3's dispersion, relaxed 64 placings of 4 pairs of endings, and has a work of separation of 0.97 J/m² for this one", "Zn₃P₂ ends, before relaxing and in one cell of its face, in P₂, Zn₂ at 1.2 Å, Zn₄ at 1.6 Å, P₄ at 2.9 Å (the cut goes through a plane of P₄, and leaves it partly filled, with P₂)", "BeS(100) is made neutral by a partly filled outer plane, and ends, before relaxing and in 2 cells of its face, in S, Be₂ at 1.2 Å, S₂ at 2.4 Å"], "other_endings": ["in the same DFT with Zn₃P₂ ending in Zn₂, P₂ at 1.2 Å, Zn₄ at 2.7 Å (the cut goes through a plane of P₄, and leaves it partly filled, with P₂) and BeS ending in Be, S₂ at 1.2 Å, Be₂ at 2.4 Å, which ranks 0.27 J/m² behind: valence offset −3.29 eV, conduction offset −0.38 eV, dipole +0.47 eV and work of separation 0.62 J/m², with a bare ionisation energy of 3.24 eV for Zn₃P₂, a bare ionisation energy of 7.00 eV for BeS and Be–P nearest across (its joined cell's furthest atom, of Be, moved 1.88 Å; less sure, for a rearranged joined cell)", "in the same DFT with Zn₃P₂ ending in Zn₂, P₂ at 1.2 Å, Zn₄ at 2.7 Å (the cut goes through a plane of P₄, and leaves it partly filled, with P₂), which ranks 0.70 J/m² behind: valence offset −3.54 eV, conduction offset −0.64 eV, dipole +1.89 eV and work of separation 0.34 J/m², with a bare ionisation energy of 3.24 eV for Zn₃P₂ and S–Zn nearest across (its joined cell's furthest atom, of Zn, moved 0.71 Å; less sure, for next to no gap in the joined cell)", "another pair of endings ties with the first, in this ranking or in the potential's alone, so its values could have come first"], "bonding": "shortest distance across 2.04 Å (Be–P, the film's atom first); contacts within 1.17 times their covalent radii and 0.7 Å of both atoms' shortest: Be–P 5.5 per nm² at 2.04–2.31 Å, S–Zn 4.7 per nm² at 2.22–2.45 Å", "structure": {"cell_A": [[7.996, 7.996, 0.0], [-7.996, 7.996, 0.0], [0.0, 0.0, 56.0]], "symbols": "P P Zn Zn Zn Zn Zn Zn P P P P Zn Zn Zn Zn Zn Zn P P P P Zn Zn Zn Zn Zn Zn P P P P Zn Zn Zn Zn Zn Zn P P P P Zn Zn Zn Zn Zn Zn P P P P Zn Zn Zn Zn Zn Zn P P P P Zn Zn Zn Zn Zn Zn P P P P Zn Zn Zn Zn Zn Zn P P P P Zn Zn Zn Zn Zn Zn P P P P Zn Zn Zn Zn Zn Zn P P P P Zn Zn Zn Zn Zn Zn P P P P Zn Zn Zn Zn Zn Zn P P P P Zn Zn Zn Zn Zn Zn P P P P Zn Zn Zn Zn Zn Zn P P P P Zn Zn Zn Zn Zn Zn P P P P Zn Zn Zn Zn Zn Zn P P S Be Be S S Be Be S S Be Be S S Be Be S S Be Be S S Be Be S S Be Be S S Be Be S S Be Be S S Be Be S S Be Be S S Be Be S S Be Be S S Be Be S S Be Be S S Be Be S S Be Be S S Be Be S S Be Be S S Be Be S S Be Be S S Be Be S S Be Be S S Be Be S S Be Be S S Be Be S S Be Be S S Be Be S S Be Be S S Be Be S S Be Be S S Be Be S S Be Be S S Be Be S S Be Be S S Be Be S S Be Be S S Be Be S S Be Be S S Be Be S", "substrate_atoms": 160, "positions_from_the_learned_potential_A": [[-0.0, 0.0, 6.93], [-0.0, 4.0, 7.06], [-0.02, 6.02, 8.06], [-0.03, 1.98, 8.06], [-6.38, 8.0, 8.7], [-1.63, 8.0, 8.71], [-1.58, 12.0, 8.91], [1.56, 4.0, 8.9], [-2.02, 9.95, 9.96], [-5.98, 9.95, 9.95], [2.01, 6.05, 9.95], [5.98, 6.04, 9.96], [3.99, 5.74, 11.18], [-4.0, 10.25, 11.18], [0.0, 2.23, 11.26], [0.0, 5.76, 11.25], [-1.97, 7.99, 11.62], [-6.02, 7.99, 11.62], [-4.0, 8.0, 12.72], [4.0, 4.0, 12.74], [0.0, 0.0, 12.81], [0.0, 4.0, 12.83], [-2.02, 11.99, 13.95], [2.02, 4.0, 13.95], [-4.0, 9.74, 14.3], [4.0, 6.26, 14.3], [-0.0, 6.26, 14.4], [0.0, 1.74, 14.4], [-2.03, 10.03, 15.6], [2.03, 2.03, 15.6], [2.03, 5.97, 15.6], [5.97, 5.97, 15.6], [-1.74, 8.0, 16.81], [-6.26, 8.0, 16.81], [1.74, 4.0, 16.91], [-1.74, 11.99, 16.91], [4.0, 5.97, 17.26], [-4.0, 10.02, 17.26], [-4.0, 8.0, 18.38], [0.0, 0.0, 18.39], [4.0, 4.0, 18.47], [0.0, 4.0, 18.48], [0.0, 6.02, 19.6], [-0.0, 1.97, 19.6], [-5.74, 8.0, 19.95], [-2.26, 8.0, 19.95], [-2.26, 11.99, 20.05], [2.26, 4.0, 20.05], [-1.97, 9.96, 21.26], [1.97, 1.97, 21.26], [1.97, 6.03, 21.26], [6.03, 6.03, 21.26], [4.0, 5.74, 22.46], [-4.0, 10.26, 22.46], [-0.0, 2.26, 22.56], [0.0, 5.74, 22.56], [-1.97, 8.0, 22.91], [-6.02, 8.0, 22.91], [-4.0, 8.0, 24.03], [3.99, 4.04, 23.99], [0.01, 0.06, 24.05], [0.08, 3.99, 24.14], [-1.97, 12.29, 25.02], [2.08, 4.22, 25.35], [-4.02, 9.87, 25.4], [3.88, 6.47, 25.86], [0.04, 6.55, 25.84], [0.2, 1.8, 25.64], [-1.98, 9.99, 26.51], [-5.85, 10.09, 26.84], [1.86, 5.97, 27.13], [5.99, 6.02, 26.77], [-2.6, 8.29, 27.82], [-5.56, 8.15, 28.2], [2.11, 3.81, 28.49], [-2.5, 11.87, 27.62], [-1.56, 13.33, 29.45], [-2.99, 10.37, 29.76], [-3.74, 8.23, 29.88], [4.12, 4.54, 29.46], [-0.0, 8.0, 6.93], [-0.0, 12.0, 7.06], [-0.02, 14.02, 8.06], [-0.03, 9.97, 8.06], [1.62, 8.0, 8.7], [6.36, 8.0, 8.71], [-1.58, 4.0, 8.91], [1.56, 11.99, 8.9], [5.98, 9.95, 9.96], [2.01, 9.95, 9.95], [-5.98, 6.05, 9.95], [-2.02, 6.04, 9.96], [-4.0, 5.74, 11.18], [3.99, 10.25, 11.18], [0.0, 10.22, 11.26], [0.0, 13.76, 11.25], [6.02, 7.99, 11.62], [1.98, 7.99, 11.62], [4.0, 8.0, 12.72], [4.0, 11.99, 12.74], [0.0, 8.0, 12.81], [0.0, 11.99, 12.83], [-2.02, 4.0, 13.95], [2.02, 11.99, 13.95], [4.0, 9.74, 14.3], [-4.0, 6.26, 14.3], [0.0, 14.25, 14.4], [-0.0, 9.73, 14.4], [-2.03, 2.03, 15.6], [2.03, 10.03, 15.6], [2.03, 13.96, 15.6], [-2.03, 5.97, 15.6], [6.26, 8.0, 16.81], [1.74, 8.0, 16.81], [1.74, 11.99, 16.91], [-1.74, 4.0, 16.91], [-4.0, 5.97, 17.26], [4.0, 10.02, 17.26], [4.0, 8.0, 18.38], [0.0, 8.0, 18.39], [4.0, 11.99, 18.47], [0.0, 11.99, 18.48], [-0.0, 14.02, 19.6], [0.0, 9.97, 19.6], [2.26, 8.0, 19.95], [5.74, 8.0, 19.95], [-2.26, 4.0, 20.05], [2.26, 11.99, 20.05], [6.03, 9.96, 21.26], [1.97, 9.96, 21.26], [-6.03, 6.03, 21.26], [-1.97, 6.03, 21.26], [-4.0, 5.74, 22.46], [4.0, 10.26, 22.46], [0.0, 10.25, 22.56], [-0.0, 13.73, 22.56], [6.02, 8.0, 22.91], [1.97, 8.0, 22.91], [4.0, 8.0, 24.03], [4.01, 11.97, 24.07], [0.02, 8.05, 24.09], [0.11, 11.99, 24.1], [-1.97, 4.25, 25.08], [2.07, 12.29, 25.28], [3.97, 9.78, 25.63], [-4.14, 6.46, 25.76], [-0.01, 14.41, 25.66], [0.19, 9.86, 25.66], [6.09, 9.81, 26.83], [2.08, 10.09, 27.07], [1.87, 14.05, 26.98], [-2.06, 6.1, 26.82], [6.77, 7.89, 28.06], [2.27, 8.04, 28.12], [2.02, 12.11, 28.32], [-1.77, 3.92, 27.77], [-1.79, 6.03, 29.28], [5.0, 10.07, 29.03], [-0.32, 15.1, 30.03], [-2.0, 3.82, 30.17], [-1.98, 3.73, 49.07], [-1.39, 4.92, 47.68], [2.22, 4.14, 47.68], [0.41, 4.53, 46.65], [-1.19, 1.33, 46.65], [1.19, 6.14, 45.47], [-0.36, 2.92, 45.47], [-1.98, 3.73, 44.31], [1.21, 2.13, 44.29], [-1.18, 5.33, 43.14], [2.02, 3.73, 43.14], [0.42, 4.53, 41.96], [-1.18, 1.33, 41.96], [1.22, 6.13, 40.79], [-0.38, 2.93, 40.79], [-1.98, 3.73, 39.61], [1.22, 2.13, 39.61], [-1.18, 5.33, 38.44], [2.02, 3.73, 38.44], [0.42, 4.53, 37.26], [-1.18, 1.33, 37.26], [1.22, 6.13, 36.09], [-0.38, 2.93, 36.09], [-2.0, 3.71, 34.92], [1.22, 2.13, 34.93], [-1.23, 5.32, 33.76], [5.24, 10.1, 33.75], [0.4, 4.54, 32.57], [-1.19, 1.36, 32.54], [-5.3, 9.4, 31.27], [-0.33, 2.94, 31.3], [1.2, 2.29, 30.13], [-3.58, 8.52, 49.07], [-2.99, 9.72, 47.68], [0.62, 8.94, 47.68], [-1.19, 9.32, 46.65], [-2.78, 6.13, 46.65], [-0.41, 10.94, 45.47], [-1.96, 7.72, 45.47], [-3.58, 8.53, 44.31], [-0.39, 6.93, 44.29], [-2.78, 10.13, 43.14], [0.42, 8.53, 43.14], [-1.18, 9.33, 41.96], [-2.78, 6.13, 41.96], [-0.38, 10.93, 40.79], [-1.98, 7.73, 40.79], [-3.58, 8.53, 39.61], [-0.38, 6.93, 39.61], [-2.78, 10.13, 38.44], [0.42, 8.53, 38.44], [-1.18, 9.33, 37.26], [-2.78, 6.13, 37.26], [-0.38, 10.93, 36.09], [-1.98, 7.73, 36.09], [-3.59, 8.52, 34.91], [-0.39, 6.93, 34.91], [-2.82, 10.16, 33.82], [-4.4, 6.96, 33.71], [-1.23, 9.37, 32.61], [-2.8, 6.14, 32.58], [0.79, 6.35, 31.66], [-2.0, 7.76, 31.37], [-0.23, 7.36, 30.25], [1.22, 10.12, 49.07], [1.81, 11.31, 47.68], [5.42, 10.54, 47.68], [3.61, 10.92, 46.65], [2.01, 7.73, 46.65], [-3.61, 4.54, 45.47], [2.84, 9.31, 45.47], [1.21, 10.13, 44.31], [4.41, 8.53, 44.29], [2.02, 11.73, 43.14], [5.21, 10.13, 43.14], [3.61, 10.93, 41.96], [2.02, 7.73, 41.96], [-3.58, 4.53, 40.79], [2.82, 9.33, 40.79], [1.22, 10.13, 39.61], [4.41, 8.53, 39.61], [2.02, 11.73, 38.44], [5.21, 10.13, 38.44], [3.61, 10.93, 37.26], [2.02, 7.73, 37.26], [-3.58, 4.53, 36.09], [2.82, 9.33, 36.09], [1.22, 10.15, 34.91], [4.42, 8.52, 34.92], [2.03, 11.76, 33.75], [0.37, 8.56, 33.8], [3.63, 10.9, 32.58], [2.0, 7.74, 32.64], [6.32, 7.61, 31.52], [3.09, 9.17, 31.59], [3.87, 8.38, 29.92], [-0.38, 14.92, 49.07], [-7.79, 8.12, 47.68], [-4.18, 7.34, 47.68], [-5.98, 7.73, 46.65], [0.41, 12.52, 46.65], [-5.21, 9.34, 45.47], [1.24, 14.11, 45.47], [-0.39, 14.92, 44.31], [-5.18, 5.33, 44.29], [0.42, 0.53, 43.14], [-4.38, 6.93, 43.14], [-5.98, 7.73, 41.96], [0.42, 12.53, 41.96], [-5.18, 9.33, 40.79], [1.22, 14.12, 40.79], [-0.38, 14.92, 39.61], [-5.18, 5.33, 39.61], [0.42, 0.53, 38.44], [-4.38, 6.93, 38.44], [-5.98, 7.73, 37.26], [0.42, 12.53, 37.26], [-5.18, 9.33, 36.09], [1.22, 14.12, 36.09], [-0.37, 14.98, 34.91], [-5.15, 5.35, 34.92], [0.44, 0.56, 33.71], [-1.18, 13.35, 33.82], [-5.96, 7.77, 32.49], [0.42, 12.63, 32.65], [-3.68, 4.54, 31.35], [1.26, 14.16, 31.27], [2.73, 13.15, 30.25], [2.82, 5.33, 49.07], [3.41, 6.52, 47.68], [-0.98, 13.74, 47.68], [5.21, 6.13, 46.65], [-4.38, 10.93, 46.65], [5.99, 7.74, 45.47], [4.44, 4.52, 45.47], [2.81, 5.33, 44.31], [-1.98, 11.73, 44.29], [3.61, 6.93, 43.14], [-1.18, 13.33, 43.14], [5.21, 6.13, 41.96], [-4.38, 10.93, 41.96], [6.01, 7.73, 40.79], [4.41, 4.53, 40.79], [2.82, 5.33, 39.61], [-1.98, 11.73, 39.61], [3.61, 6.93, 38.44], [-1.18, 13.33, 38.44], [5.21, 6.13, 37.26], [-4.38, 10.93, 37.26], [6.01, 7.73, 36.09], [4.41, 4.53, 36.09], [2.81, 5.3, 34.92], [-1.99, 11.74, 34.94], [3.62, 6.9, 33.81], [1.99, 3.73, 33.77], [5.19, 6.09, 32.57], [-4.37, 10.92, 32.58], [-0.42, 11.03, 31.69], [4.41, 4.5, 31.48], [-0.69, 11.1, 29.69]], "relaxed_positions_A": [[-0.0, 0.0, 6.93], [-0.0, 4.0, 7.06], [-0.02, 6.02, 8.06], [-0.03, 1.98, 8.06], [-6.38, 8.0, 8.7], [-1.63, 8.0, 8.71], [-1.58, 12.0, 8.91], [1.56, 4.0, 8.9], [-2.02, 9.95, 9.96], [-5.98, 9.95, 9.95], [2.01, 6.05, 9.95], [5.98, 6.04, 9.96], [3.99, 5.74, 11.18], [-4.0, 10.25, 11.18], [0.0, 2.23, 11.26], [0.0, 5.76, 11.25], [-1.97, 7.99, 11.62], [-6.02, 7.99, 11.62], [-4.0, 8.0, 12.72], [4.0, 4.0, 12.74], [0.0, 0.0, 12.81], [0.0, 4.0, 12.83], [-2.02, 11.99, 13.95], [2.02, 4.0, 13.95], [-4.0, 9.74, 14.3], [4.0, 6.26, 14.3], [0.0, 6.26, 14.4], [0.0, 1.74, 14.4], [-2.03, 10.03, 15.6], [2.03, 2.03, 15.6], [2.03, 5.97, 15.6], [5.97, 5.97, 15.6], [-1.74, 8.0, 16.81], [-6.26, 8.0, 16.81], [1.74, 4.0, 16.91], [-1.74, 11.99, 16.91], [4.0, 5.97, 17.26], [-4.0, 10.02, 17.26], [-4.0, 8.0, 18.38], [0.0, 0.0, 18.39], [4.0, 4.0, 18.47], [0.0, 4.0, 18.48], [0.0, 6.02, 19.6], [0.0, 1.97, 19.6], [-5.74, 8.0, 19.95], [-2.26, 8.0, 19.95], [-2.26, 11.99, 20.05], [2.26, 4.0, 20.05], [-1.97, 9.96, 21.26], [1.97, 1.97, 21.26], [1.97, 6.03, 21.26], [6.03, 6.03, 21.26], [4.0, 5.74, 22.46], [-4.0, 10.26, 22.46], [0.0, 2.26, 22.56], [0.0, 5.74, 22.56], [-1.97, 8.0, 22.91], [-6.02, 8.0, 22.91], [-4.0, 8.0, 24.03], [4.01, 4.02, 24.02], [0.01, 0.08, 24.06], [0.14, 4.0, 24.15], [-1.92, 12.33, 24.92], [2.12, 4.12, 25.39], [-3.98, 9.83, 25.47], [3.79, 6.44, 25.8], [0.07, 6.49, 25.86], [0.21, 1.75, 25.71], [-1.99, 9.97, 26.68], [-5.82, 10.01, 26.9], [1.89, 5.9, 27.2], [5.94, 6.08, 26.65], [-2.58, 8.14, 27.93], [-5.49, 8.05, 28.21], [2.22, 3.76, 28.52], [-2.49, 12.02, 27.54], [-1.45, 13.24, 29.55], [-2.68, 10.37, 29.48], [-3.72, 8.39, 29.99], [4.27, 4.5, 29.54], [-0.0, 8.0, 6.93], [-0.0, 12.0, 7.06], [-0.02, 14.02, 8.06], [-0.03, 9.97, 8.06], [1.62, 8.0, 8.7], [6.36, 8.0, 8.71], [-1.58, 4.0, 8.91], [1.56, 11.99, 8.9], [5.98, 9.95, 9.96], [2.01, 9.95, 9.95], [-5.98, 6.05, 9.95], [-2.02, 6.04, 9.96], [-4.0, 5.74, 11.18], [3.99, 10.25, 11.18], [0.0, 10.22, 11.26], [0.0, 13.76, 11.25], [6.02, 7.99, 11.62], [1.98, 7.99, 11.62], [4.0, 8.0, 12.72], [4.0, 11.99, 12.74], [0.0, 8.0, 12.81], [0.0, 11.99, 12.83], [-2.02, 4.0, 13.95], [2.02, 11.99, 13.95], [4.0, 9.74, 14.3], [-4.0, 6.26, 14.3], [0.0, 14.25, 14.4], [0.0, 9.73, 14.4], [-2.03, 2.03, 15.6], [2.03, 10.03, 15.6], [2.03, 13.96, 15.6], [-2.03, 5.97, 15.6], [6.26, 8.0, 16.81], [1.74, 8.0, 16.81], [1.74, 11.99, 16.91], [-1.74, 4.0, 16.91], [-4.0, 5.97, 17.26], [4.0, 10.02, 17.26], [4.0, 8.0, 18.38], [0.0, 8.0, 18.39], [4.0, 11.99, 18.47], [0.0, 11.99, 18.48], [0.0, 14.02, 19.6], [0.0, 9.97, 19.6], [2.26, 8.0, 19.95], [5.74, 8.0, 19.95], [-2.26, 4.0, 20.05], [2.26, 11.99, 20.05], [6.03, 9.96, 21.26], [1.97, 9.96, 21.26], [-6.03, 6.03, 21.26], [-1.97, 6.03, 21.26], [-4.0, 5.74, 22.46], [4.0, 10.26, 22.46], [0.0, 10.25, 22.56], [0.0, 13.73, 22.56], [6.02, 8.0, 22.91], [1.97, 8.0, 22.91], [4.0, 8.0, 24.03], [4.02, 11.99, 24.08], [0.02, 8.06, 24.13], [0.16, 11.98, 24.11], [-1.93, 4.19, 25.02], [2.1, 12.17, 25.37], [3.99, 9.74, 25.64], [-4.19, 6.37, 25.72], [0.04, 14.34, 25.59], [0.17, 9.81, 25.78], [6.06, 9.75, 26.83], [2.14, 10.11, 27.11], [1.85, 14.04, 27.01], [-2.05, 6.06, 26.84], [6.82, 7.8, 28.03], [2.36, 8.0, 28.04], [1.87, 12.07, 28.45], [-1.92, 3.88, 27.72], [-1.51, 5.79, 29.2], [5.18, 9.93, 29.08], [-0.44, 15.16, 30.1], [-2.07, 3.8, 30.21], [-2.06, 3.79, 49.1], [-1.47, 4.98, 47.71], [2.14, 4.2, 47.71], [0.33, 4.59, 46.68], [-1.27, 1.39, 46.68], [1.11, 6.2, 45.5], [-0.44, 2.98, 45.5], [-2.07, 3.79, 44.34], [1.13, 2.19, 44.32], [-1.26, 5.39, 43.17], [1.94, 3.79, 43.17], [0.34, 4.59, 41.99], [-1.26, 1.39, 41.99], [1.14, 6.19, 40.82], [-0.46, 2.99, 40.82], [-2.06, 3.79, 39.64], [1.14, 2.19, 39.64], [-1.26, 5.39, 38.47], [1.94, 3.79, 38.47], [0.34, 4.59, 37.29], [-1.26, 1.39, 37.29], [1.14, 6.19, 36.12], [-0.46, 2.99, 36.12], [-2.06, 3.79, 34.94], [1.12, 2.18, 34.93], [-1.3, 5.39, 33.76], [5.17, 10.18, 33.76], [0.34, 4.61, 32.59], [-1.29, 1.39, 32.54], [-5.35, 9.43, 31.25], [-0.39, 2.98, 31.29], [1.17, 2.35, 30.15], [-3.66, 8.58, 49.1], [-3.07, 9.77, 47.71], [0.54, 9.0, 47.71], [-1.27, 9.38, 46.68], [-2.87, 6.19, 46.68], [-0.49, 11.0, 45.5], [-2.04, 7.77, 45.5], [-3.66, 8.59, 44.34], [-0.47, 6.99, 44.32], [-2.86, 10.19, 43.17], [0.34, 8.59, 43.17], [-1.26, 9.39, 41.99], [-2.86, 6.19, 41.99], [-0.46, 10.99, 40.82], [-2.06, 7.79, 40.82], [-3.66, 8.59, 39.64], [-0.46, 6.99, 39.64], [-2.86, 10.19, 38.47], [0.34, 8.59, 38.47], [-1.26, 9.39, 37.29], [-2.86, 6.19, 37.29], [-0.46, 10.99, 36.12], [-2.06, 7.79, 36.12], [-3.66, 8.58, 34.95], [-0.47, 6.99, 34.94], [-2.87, 10.19, 33.81], [-4.46, 7.01, 33.71], [-1.28, 9.42, 32.59], [-2.86, 6.19, 32.58], [0.76, 6.39, 31.67], [-2.08, 7.76, 31.33], [-0.27, 7.31, 30.23], [1.14, 10.18, 49.1], [1.73, 11.37, 47.71], [5.34, 10.6, 47.71], [3.53, 10.98, 46.68], [1.93, 7.79, 46.68], [-3.69, 4.6, 45.5], [2.76, 9.37, 45.5], [1.13, 10.19, 44.34], [4.33, 8.59, 44.32], [1.94, 11.78, 43.17], [5.13, 10.19, 43.17], [3.53, 10.99, 41.99], [1.94, 7.79, 41.99], [-3.66, 4.59, 40.82], [2.73, 9.39, 40.82], [1.14, 10.19, 39.64], [4.33, 8.59, 39.64], [1.94, 11.78, 38.47], [5.13, 10.19, 38.47], [3.53, 10.99, 37.29], [1.94, 7.79, 37.29], [-3.66, 4.59, 36.12], [2.73, 9.39, 36.12], [1.13, 10.2, 34.96], [4.34, 8.58, 34.95], [1.93, 11.79, 33.77], [0.3, 8.63, 33.82], [3.53, 10.94, 32.59], [1.93, 7.78, 32.66], [5.95, 7.75, 31.35], [3.06, 9.19, 31.63], [4.02, 8.32, 30.1], [-0.46, 14.98, 49.1], [-7.87, 8.17, 47.71], [-4.26, 7.4, 47.71], [-6.06, 7.78, 46.68], [0.33, 12.58, 46.68], [-5.29, 9.4, 45.5], [1.16, 14.17, 45.5], [-0.47, 14.98, 44.34], [-5.26, 5.39, 44.32], [0.34, 0.59, 43.17], [-4.46, 6.99, 43.17], [-6.06, 7.79, 41.99], [0.34, 12.58, 41.99], [-5.26, 9.39, 40.82], [1.14, 14.18, 40.82], [-0.46, 14.98, 39.64], [-5.26, 5.39, 39.64], [0.34, 0.59, 38.47], [-4.46, 6.99, 38.47], [-6.06, 7.79, 37.29], [0.34, 12.58, 37.29], [-5.26, 9.39, 36.12], [1.14, 14.18, 36.12], [-0.46, 15.0, 34.94], [-5.25, 5.39, 34.93], [0.34, 0.58, 33.7], [-1.25, 13.39, 33.81], [-6.05, 7.81, 32.52], [0.34, 12.64, 32.62], [-3.73, 4.6, 31.34], [1.21, 14.23, 31.24], [2.72, 13.27, 30.22], [2.74, 5.39, 49.1], [3.33, 6.58, 47.71], [-1.06, 13.8, 47.71], [5.13, 6.19, 46.68], [-4.46, 10.98, 46.68], [5.91, 7.8, 45.5], [4.35, 4.58, 45.5], [2.73, 5.39, 44.34], [-2.06, 11.79, 44.32], [3.53, 6.99, 43.17], [-1.26, 13.38, 43.17], [5.13, 6.19, 41.99], [-4.46, 10.99, 41.99], [5.93, 7.79, 40.82], [4.33, 4.59, 40.82], [2.73, 5.39, 39.64], [-2.06, 11.78, 39.64], [3.53, 6.99, 38.47], [-1.26, 13.38, 38.47], [5.13, 6.19, 37.29], [-4.46, 10.99, 37.29], [5.93, 7.79, 36.12], [4.33, 4.59, 36.12], [2.73, 5.37, 34.96], [-2.06, 11.79, 34.96], [3.56, 6.95, 33.83], [1.93, 3.78, 33.78], [5.12, 6.16, 32.61], [-4.47, 10.94, 32.62], [-0.38, 11.04, 31.6], [4.31, 4.52, 31.59], [-0.34, 11.08, 29.63]], "largest_force_eV_per_A": 0.034}, "notes_on_the_results": {"warnings": ["Zn₃P₂'s bare levels, and so the dipole, are those of its partly filled plane, and may be far from a real surface's. So may the line-up, where the crystals hardly bond.", "BeS's bare levels, and so the dipole, are those of its partly filled plane, and may be far from a real surface's. So may the line-up, where the crystals hardly bond.", "The joined cell has rearranged, moving an atom of P in Zn₃P₂ by 3.7 Å and an atom of S in BeS by 2.0 Å, and another search could end elsewhere.", "The crystals have begun to react or mix, and the values include that. These atoms have lost at least half of their shortest bonds to their own crystal, and are bonded to the other: 1 Zn of Zn₃P₂ (from P to S) and 1 S of BeS (from Be to Zn).", "Alone, the slab of Zn₃P₂ has rearranged, moving an atom of Zn by 1.4 Å. Its bare levels are that slab's, and the work is measured against it."]}, "run_times": ["structure search with the learned potential PET-MAD and D3 (320 atoms): 1,944 s on 16 vCPUs (AMD EPYC).", "r²SCAN+rVV10 potentials and edges of a bulk crystal in our DFT code, 2 runs (2 to 40 atoms): 4 to 21 s each on 16 vCPUs (AMD EPYC).", "HSE06 band edges of a bulk crystal in our DFT code (40 atoms): 12 s on 60 vCPUs (AMD EPYC).", "HSE06 band edges of a bulk crystal in our DFT code (2 atoms): 6 s on 16 vCPUs (AMD EPYC).", "r²SCAN+rVV10 relaxation of a slab in our DFT code, 7 runs (160 to 320 atoms): 129 to 1,179 s each on 16 vCPUs (AMD EPYC).", "r²SCAN+rVV10 single point of a slab in our DFT code, 7 runs (160 to 320 atoms): 39 to 403 s each on 16 vCPUs (AMD EPYC, Intel Xeon)."]}